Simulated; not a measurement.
{"reaction": "RhF6 + SiH(CH3)3 → RhHF5 + SiF(CH3)3", "what": "Exchange of ligands in the gas: F on Rh changes places with H on the Si of SiH(CH3)3.", "about": "One reaction of two uncharged molecules in the gas. The first is a precursor for atomic layer or chemical vapour deposition, a fragment of one or the product of its earlier exchanges, and the other a co-reactant, etchant, by-product or radical that it may meet. Such reactions run where doses overlap, and are only analogues of those on a surface. The reaction was listed by rule, so the same pair may react faster in another way, and its molecules may never have been made. Each is taken as a monomer, though some, such as BH3 and many of Al's, dimerise. Formulas show which atoms are joined, and no multiple bonds.", "method": {"program": "PySCF 2.15.1, in Gaussian basis sets with density fitting. Elements beyond Kr have scalar-relativistic core potentials, and lighter ones no relativity.", "search": "The learned potential OrbMol-v2 searched each molecule's shapes, conformers and spins. It sought the path from random guesses with the bonds half made, and by drawing the free molecules together, and followed each saddle down on both sides. Isomers of one complex are taken to interconvert freely.", "structures": "The lowest few forms of each molecule and the lowest path's saddles were relaxed in ωB97X-D3(BJ), in def2-TZVP with def2-SVP on C and H. So were that path's intermediates, and the reactants' complex and the deepest one where the potential binds them by over 34 kJ/mol, in one whole spin. That functional also gave the harmonic vibrations (by finite differences), the dipoles, the Mayer bond orders and the Hirshfeld charges, whose free atoms are spherical, spin-restricted Hartree–Fock ones.", "energies": "Single points on those structures in def2-TZVPD, with no counterpoise correction. ωB97M-V is the main method, and each molecule has the spin that is lowest in it. Open shells are unrestricted, and so is a singlet saddle, pair's complex or molecule with a partly filled d shell, where ωB97X-D3(BJ) finds that lower. Those states were tested for stability only in that functional, from which the others start. The d⁰ molecules of Cr, Ru and Os were tested too, unless a doubt says otherwise, but are taken as open shells only where all four functionals prefer that by 8 kJ/mol or more, since exact exchange favours it. Other singlet molecules are restricted and untested. r²SCAN has no exact exchange, and usually puts barriers too low. Spin–orbit coupling is left out, but for the levels of free O, OH and halogen atoms, which are from separate first-order PBE0 runs in our DFT code.", "CCSD(T)": "On restricted Hartree–Fock orbitals with a frozen core, in def2-TZVPP, plus MP2's change on going to def2-QZVPP. It isn't extrapolated to a complete basis. Transition metals' outer s and p shells, and the d shells of Ga to Br and In to I, are correlated in these valence bases with no counterpoise correction, which overbinds their saddles and complexes (by up to 26 kJ/mol, or 39%, in a few tests in MP2).", "thermal_terms": "Ideal gases at 1 bar, of rigid rotors with unscaled harmonic vibrations, each in one conformer. The entropy of modes under about 100 cm⁻¹ is damped by Grimme's formula. All the methods share these terms."}, "known_errors": ["Against measurements on small molecules, ωB97M-V missed three of our five marks. Its reaction enthalpies are off by 7 kJ/mol on average (8%) in 27 cases with no transition metal, which passed, and by 20 (24%) in 14 with one, which missed. Its 16 rates of abstraction are off threefold on average, which passed. Its 12 other rates are off twentyfold, and their changes between like cases by 106%, which missed. The worst are its only two of transition metals: Ti(NMe2)4 with NH3 is ten million times too slow, for no known reason, and Fe(CO)4 with H2, which changes spin, 20,000 times too fast. Its 20 activation energies are off by 7 kJ/mol (42%), which missed. In that order CCSD(T), which lacks that Ti case, is off by 6%, 16%, elevenfold, eightfold and 21%. Four more cases have no calculated rate. Nearly all the rates are of silanes and germanes, and none is of Mo, W, Ru, Rh or Ir, nor of an exchange between centres, a silylation, an addition to an oxo or a transfer of O.", "In 47 random cases with a rate, most of them small, a separate search from other random starts gave one over ten times higher in 1 (2%), by 300,000 times, and over ten times lower in 2.", "DFT refines only the potential's lowest saddle for a stage, unless that fails. "], "molecules": {"RhF6": {"spin": "quartet", "reacting_bonds": ["Rh–F 1.81 Å, order 0.90"], "charges_e": ["Rh +1.05"], "dipole_D": 0.0, "symmetry_number": 24}, "SiH(CH3)3": {"spin": "singlet", "reacting_bonds": ["Si–H 1.49 Å, order 0.94"], "charges_e": ["Si +0.36"], "dipole_D": 0.64, "symmetry_number": 3}, "RhHF5": {"spin": "quartet", "other_spins_over_it_kJ_mol": {"doublet, as one determinant that mixes spins (⟨S²⟩ is 1.76 in ωB97M-V), so the pure spin's gap can be far from this": {"ωB97M-V": 28.7, "PW6B95-D3(BJ)": 49.9, "PBE0-D3(BJ)": 57.0, "r²SCAN-D4": 146.2}}, "reacting_bonds": ["Rh–H 1.55 Å, order 0.82"], "charges_e": ["Rh +0.92"], "dipole_D": 2.24, "symmetry_number": 1}, "SiF(CH3)3": {"spin": "singlet", "reacting_bonds": ["Si–F 1.62 Å, order 1.07"], "charges_e": ["Si +0.45"], "dipole_D": 1.9, "symmetry_number": 3}}, "reaction_enthalpy_at_298_K_kJ_mol": {"ωB97M-V": -229.0, "PW6B95-D3(BJ)": -213.9, "PBE0-D3(BJ)": -205.0, "r²SCAN-D4": -174.5, "CCSD(T)": -200.0, "range": "54.5 kJ/mol, 27% of their mean size", "signs": "agree"}, "of_which_zero_point_kJ_mol": -3.3, "reaction_entropy_at_298_K_J_mol_K": 42.4, "ωB97M-V_reaction_free_energy_at_1_bar_kJ_mol": {"100 °C": -244.6, "200 °C": -248.5, "300 °C": -252.3, "400 °C": -256.1}, "paths": [{"whole_spin": "quartet", "tries": 240, "path": "None was found, which doesn't show that the reaction is slow."}], "doubts": ["Some of these results are doubtful; see the notes after them."], "notes_on_the_results": {"doubts": ["CCSD(T) is unsure for RhHF5, whose T1 diagnostic is 0.085.", "In ωB97X-D3(BJ) RhHF5 has a doublet form at least 350 kJ/mol lower, in which a new F–H bond has formed and a ligand has left the Rh, so it may not last."]}, "run_times": ["search over shapes, conformers and spins, with the learned potential OrbMol-v2, 4 runs (7 to 14 atoms): 17 to 31 s each on 4 vCPUs (AMD EPYC, Intel Xeon).", "ωB97X-D3(BJ) relaxations and vibrations, and single points in four functionals, in PySCF, 2 runs (7 atoms): 6,149 to 8,030 s each on 16 vCPUs (AMD EPYC).", "ωB97X-D3(BJ) relaxations and vibrations, and single points in four functionals, in PySCF (14 atoms): 213 s on 4 vCPUs (AMD EPYC).", "ωB97X-D3(BJ) relaxations and vibrations, and single points in four functionals, in PySCF (14 atoms): 220 s on 8 vCPUs (Intel Xeon).", "search for a reaction's path, with the learned potential OrbMol-v2, 2 runs (21 atoms): 734 to 1,226 s each on 16 vCPUs (AMD EPYC).", "ωB97X-D3(BJ) relaxation of a complex, in PySCF (21 atoms): 3,706 s on 16 vCPUs (AMD EPYC).", "CCSD(T) in a triple-zeta basis, and MP2 in that and a quadruple-zeta one, in PySCF, 2 runs (7 atoms): 4,445 to 5,362 s each on 16 vCPUs (AMD EPYC).", "CCSD(T) in a triple-zeta basis, and MP2 in that and a quadruple-zeta one, in PySCF, 2 runs (14 atoms): 525 to 721 s each on 8 vCPUs (AMD EPYC, Intel Xeon)."]}